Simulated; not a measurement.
{"series": "Ordered monolayers: R = butyl; bare monoclinic HfO₂(-111); 2.29 molecules per nm²", "what_changes": "the head", "about": "These values are gathered from the members' own records, and the series may have further members that aren't given here. A pair of members is compared in the methods that have both. The methods disagree on it if two put it in opposite orders, each by more than any stated margin, and it's otherwise too close to tell if one is within that margin. Signs are counted likewise. A percentage is null where the mean size is within the margin. Agreement between methods doesn't show that they're right.", "quantities": [{"quantity": "the energy of the equation, per molecule, in eV", "methods_and_checks": ["Plane-wave PAW DFT in VASP 6.6.1, at 0 K with no vibrations. rev-vdW-DF2 relaxed the structures, and r²SCAN+rVV10, optB88-vdW and BEEF-vdW are single points on those. These calculations missed our marks against measured monolayers, as their changes of work function are off by 69 to 87%, mostly too negative, and their energies are unchecked. A second, harder search of 55 random layers found a packing over 0.1 eV lower for 3 of them, by up to 0.3 eV (16%). It moved their changes of work function, which depend strongly on the packing, by about 0.14 eV (12%) on average, and by up to 1.6 eV."], "members": [{"member": "R–COOH → RCOO* + H*", "rev-vdW-DF2": -2.91, "r²SCAN+rVV10": -3.22, "optB88-vdW": -3.14, "BEEF-vdW": -2.43}, {"member": "R–NH₂ → RNH₂*", "rev-vdW-DF2": -1.72, "r²SCAN+rVV10": -1.85, "optB88-vdW": -1.9, "BEEF-vdW": -1.28}, {"member": "R–OH → RO* + H*", "rev-vdW-DF2": -1.89, "r²SCAN+rVV10": -2.07, "optB88-vdW": -2.07, "BEEF-vdW": -1.47}, {"member": "R–PO(OH)₂ → RPO₃H* + H*", "note": "Protons moved as it relaxed. In each cell the molecules have given 2 to the face, where by the equation they give 1. The values are of the relaxed structure.", "rev-vdW-DF2": -3.99, "r²SCAN+rVV10": -4.44, "optB88-vdW": -4.23, "BEEF-vdW": -3.28}, {"member": "R–SH → RS* + H*", "rev-vdW-DF2": -1.79, "r²SCAN+rVV10": -2.06, "optB88-vdW": -1.94, "BEEF-vdW": -1.24}, {"member": "R–SO₃H → RSO₃* + H*", "rev-vdW-DF2": -3.43, "r²SCAN+rVV10": -3.78, "optB88-vdW": -3.68, "BEEF-vdW": -2.91}], "agreement": {"margin": 0.1, "all methods": {"on_each_member's_sign": {"agree": 6, "disagree": 0}, "on_each_pair's_order": {"agree": 13, "disagree": 0, "too_close_to_tell": 2}}, "r²SCAN+rVV10 against rev-vdW-DF2": {"on_each_member's_sign": {"agree": 6, "disagree": 0}, "on_each_pair's_order": {"agree": 13, "disagree": 0, "too_close_to_tell": 2}, "mean_difference": -0.282, "mean_absolute_difference_as_percent_of_the_mean_size": 10.7, "mean_absolute_difference_in_changes_between_members_as_percent_of_their_mean_size": 12.4}, "optB88-vdW against rev-vdW-DF2": {"on_each_member's_sign": {"agree": 6, "disagree": 0}, "on_each_pair's_order": {"agree": 13, "disagree": 0, "too_close_to_tell": 2}, "mean_difference": -0.205, "mean_absolute_difference_as_percent_of_the_mean_size": 7.8, "mean_absolute_difference_in_changes_between_members_as_percent_of_their_mean_size": 4.2}, "BEEF-vdW against rev-vdW-DF2": {"on_each_member's_sign": {"agree": 6, "disagree": 0}, "on_each_pair's_order": {"agree": 13, "disagree": 0, "too_close_to_tell": 2}, "mean_difference": 0.52, "mean_absolute_difference_as_percent_of_the_mean_size": 19.8, "mean_absolute_difference_in_changes_between_members_as_percent_of_their_mean_size": 10.5}}}, {"quantity": "the change of work function, in eV", "methods_and_checks": ["Plane-wave PAW DFT in VASP 6.6.1, at 0 K with no vibrations. rev-vdW-DF2 relaxed the structures, and r²SCAN+rVV10, optB88-vdW and BEEF-vdW are single points on those. These calculations missed our marks against measured monolayers, as their changes of work function are off by 69 to 87%, mostly too negative, and their energies are unchecked. A second, harder search of 55 random layers found a packing over 0.1 eV lower for 3 of them, by up to 0.3 eV (16%). It moved their changes of work function, which depend strongly on the packing, by about 0.14 eV (12%) on average, and by up to 1.6 eV."], "members": [{"member": "R–COOH → RCOO* + H*", "rev-vdW-DF2": -1.53, "r²SCAN+rVV10": -1.53, "optB88-vdW": -1.53, "BEEF-vdW": -1.45}, {"member": "R–NH₂ → RNH₂*", "rev-vdW-DF2": -1.43, "r²SCAN+rVV10": -1.44, "optB88-vdW": -1.44, "BEEF-vdW": -1.4}, {"member": "R–OH → RO* + H*", "rev-vdW-DF2": -0.71, "r²SCAN+rVV10": -0.68, "optB88-vdW": -0.7, "BEEF-vdW": -0.63}, {"member": "R–PO(OH)₂ → RPO₃H* + H*", "note": "Protons moved as it relaxed. In each cell the molecules have given 2 to the face, where by the equation they give 1. The values are of the relaxed structure.", "rev-vdW-DF2": -1.25, "r²SCAN+rVV10": -1.21, "optB88-vdW": -1.24, "BEEF-vdW": -1.14}, {"member": "R–SH → RS* + H*", "rev-vdW-DF2": -0.79, "r²SCAN+rVV10": -0.76, "optB88-vdW": -0.78, "BEEF-vdW": -0.71}, {"member": "R–SO₃H → RSO₃* + H*", "rev-vdW-DF2": -1.31, "r²SCAN+rVV10": -1.29, "optB88-vdW": -1.31, "BEEF-vdW": -1.22}], "agreement": {"margin": 0.3, "all methods": {"on_each_member's_sign": {"agree": 6, "disagree": 0}, "on_each_pair's_order": {"agree": 8, "disagree": 0, "too_close_to_tell": 7}}, "r²SCAN+rVV10 against rev-vdW-DF2": {"on_each_member's_sign": {"agree": 6, "disagree": 0}, "on_each_pair's_order": {"agree": 8, "disagree": 0, "too_close_to_tell": 7}, "mean_difference": 0.0183, "mean_absolute_difference_as_percent_of_the_mean_size": 1.9, "mean_absolute_difference_in_changes_between_members_as_percent_of_their_mean_size": 5.8}, "optB88-vdW against rev-vdW-DF2": {"on_each_member's_sign": {"agree": 6, "disagree": 0}, "on_each_pair's_order": {"agree": 8, "disagree": 0, "too_close_to_tell": 7}, "mean_difference": 0.00333, "mean_absolute_difference_as_percent_of_the_mean_size": 0.6, "mean_absolute_difference_in_changes_between_members_as_percent_of_their_mean_size": 2.3}, "BEEF-vdW against rev-vdW-DF2": {"on_each_member's_sign": {"agree": 6, "disagree": 0}, "on_each_pair's_order": {"agree": 8, "disagree": 0, "too_close_to_tell": 7}, "mean_difference": 0.0783, "mean_absolute_difference_as_percent_of_the_mean_size": 6.7, "mean_absolute_difference_in_changes_between_members_as_percent_of_their_mean_size": 7.1}}}]}